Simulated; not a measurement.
{"formula": "RbK5As2", "space_group": "P3m1", "property": "band gap", "method": {"name": "HSE06, without phonons or spin–orbit coupling, but for the values that name the coupling", "program": "dft", "known_error": "In our tests on 27 semiconductors to which it gave under 1 eV, HSE06 missed the measured gap by 0.2 eV on average."}, "structure": {"cell": {"a": 5.772, "c": 10.313}, "sites": [["Rb", "1a", 0, 0, 0], ["K", "1a", 0, 0, 0.3353], ["K", "1b", "1/3", "2/3", 0.4963], ["K", "1b", "1/3", "2/3", 0.8331], ["K", "1c", "2/3", "1/3", 0.1723], ["K", "1c", "2/3", "1/3", 0.6585], ["As", "1a", 0, 0, 0.6612], ["As", "1b", "1/3", "2/3", 0.1691]], "relaxed_in": "r²SCAN+rVV10", "starting_structure": "a guess, made by putting other elements into another crystal's structure, and relaxing or resizing it with learned potentials"}, "values": {"band_gap_eV": 0.67, "gap_type": "indirect", "valence_top_at": "H", "conduction_bottom_at": "Γ", "least_direct_gap_eV": 0.77, "least_direct_gap_at": "Γ", "band_gap_with_spin_orbit_eV": 0.64}, "ground_state": {"method": "r²SCAN+rVV10", "program": "dft", "energy_above_hull_meV_per_atom": 2, "band_gap_eV": 0.44, "magnetic_order": "none"}, "notes_on_the_results": {"notes": ["The gap with spin–orbit coupling is HSE06's, less the 0.03 eV that the coupling takes from the gap in r²SCAN on this structure."]}, "run_times": {"this_property": ["HSE06 single point with band energies (8 atoms, 75 k-points, bands at 5 k-points): 1.8 min on 16 vCPUs (Intel Xeon).", "r²SCAN single point, 2 runs (8 atoms): 13 s (36 k-points) and 27 s (196 k-points) on 4 vCPUs (Intel Xeon).", "r²SCAN single point with band energies, 2 runs (8 atoms, 108 k-points): 36 s (bands at 69 k-points) and 47 s (bands at 26 k-points) on 4 vCPUs (Intel Xeon).", "r²SCAN+SOC single point with band energies (8 atoms, 75 k-points, with a search for the band edges over many further k-points): 25 s on 16 vCPUs (Intel Xeon).", "Together these used 43 vCPU-minutes.", "Of these, the runs added for a study of the band edges with spin–orbit coupling (methods run: r²SCAN, r²SCAN+SOC) used 15 vCPU-minutes.", "A calculation may also rest on runs that weren't added for it."]}}